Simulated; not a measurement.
{"series": "Thermal ALD from Ru(tmm)(CO)3 and AlH(CH3)2", "what_changes": "the film or its face", "about": "These values are gathered from the members' own records, and the series may have further members that aren't given here. A pair of members is compared in the methods that have both. The methods disagree on it if two put it in opposite orders, each by more than any stated margin, and it's otherwise too close to tell if one is within that margin. Signs are counted likewise. A percentage is null where the mean size is within the margin. Agreement between methods doesn't show that they're right.", "quantities": [{"quantity": "the lowest temperature at which one dose of the precursor by itself leaves a C atom a nm² in broken ligands, in K", "methods_and_checks": ["Our own mean-field simulations of thermal ALD on one face of the film, every 25 °C from 50 to 650 °C, with rate constants from plane-wave DFT: rev-vdW-DF2's structures and vibrations, and each functional's single points. Doses are 10 Pa of the precursor for 2 s and 100 Pa of each co-reactant for 10 s. optB88-vdW is close kin to rev-vdW-DF2, and RPBE has no dispersion, which can give a molecule a false barrier to landing. The model has only the film's own surface and buries free carbon only where a quantity says so, so it can miss the decomposition that ends a real window. It assumes that by-products never return, so that an uphill cycle can run, that a dose of Si or B limits itself, and that just one layer of a compound film can react in a cycle, and mixes freely. It also assumes that H and a co-reactant's own species don't crowd the precursor's, though in DFT's layers they do. Many windows rest on that, so a note gives rev-vdW-DF2's value with shared crowding where it differs. Each cycle has its own list of steps, whose choice can change a carbon-bearing precursor's growth hundreds of times, and decide whether there is any. A full layer can jam, since a step's products need their whole size in it, which can give a false lack of growth. Growth can be very sensitive to those sizes: making one residue 7% smaller cut one cycle's a hundredfold, and giving fragments that differ only in H their own sizes, in place of one, moved some onsets by over 200 K, in several functionals alike. Growth counts as the film's where it's near its composition, the precursor doesn't go on depositing with its residues, and no one foreign solid stays favoured, with over one atom a nm² of its foreign elements on the face, through all the doses (in unlimited growth, the precursor's) of the last cycle, or of most of the last ones where they swing. One usually is after some dose, so a real film may be impure. Growth doesn't count as self-limited where a longer dose of the precursor, or of a co-reactant with Al or Zn, was found to raise the deposit steeply, to several layers. All four functionals put every checked deposition from a halide, a carbonyl or RuO4 too far uphill, by about half of its enthalpy's mean size, so a lack of growth, or etching, may be false even where they agree. This model missed our pass mark against published processes (70% of each outcome right, and temperatures within 50 K, better than guessing their median and 75% in order). So did an earlier version, whose cases guided its changes. It ran at its own doses, on flat faces, and is fitted to no case, but wasn't built blind to any. Growth counted, self-limited or not, at any temperature that the paper tried, unless one foreign solid stayed favoured. The figures are rev-vdW-DF2's. Its new cases are too few for a pass. Of 6 processes that grew the metal, it grew it in 3, but all of those are just old cases with one more dose. In 6 that grew an oxide or a nitride, it grew no metal, but nothing else either. For 7 precursors, its temperatures of decomposition were a mean 219 K from the published ones (42% of the absolute temperature; +162 K with its sign), or 120 K (23%; +40 K) if their carbon can become graphite, against 85 K for guessing their median. Many of the published ones are only upper bounds, and one is disputed. On the old cases, which are no test of the changes, it grew the metal in 19 of the 24 that did (RPBE in 4, and rev-vdW-DF2 in 2 if every adsorbate crowds every other), and wrongly in 3 of the 11 that didn't. It was off by 78 K (16%; +58 K) in 18 lowest reported temperatures of growth, against 47 K for guessing, and by 267 K (50%; +255 K) in 8 of decomposition, or 126 K (24%; +37 K) with graphite, against 86 K. Temperatures outside 50 to 650 °C count as those ends, and without graphite 9 of the 15 precursors didn't decompose below 650 °C. Most of the processes that grew the metal burn the ligands of Ru, Rh or Ir, and none confirms the model's growth from a chloride, or of a silicide or an aluminide. The model also missed our pass mark on published processes for Co, Cu, Ni, Pt, W and four nitrides, with no silicide or aluminide among them. They were listed beforehand, but the model was then changed after runs on closely related cycles, and a few weren't calculated. In rev-vdW-DF2 it grew the metal in 13 of 15 that did (7 if every adsorbate crowds every other, and 4 in RPBE), though two of those were only a Cu precursor's own decomposition. The count stayed at 13 until more of nitrogen's steps were added, which made it 14, but that came after these results had been seen, so the gain is no test. It grew the metal in just 2 of 12 more that had been set aside as poorer tests. It grew a conducting nitride in 2 of 10 that did, and only from 450 °C. Of 28 that gave an oxide, another nitride or nothing, it wrongly grew the conductor in 11 (4 with that crowding), and nothing in 14. With O₂ or O₃ as the only co-reactant, all 12 processes of Co, Cu, Ni and W really gave oxides, but it gave the metal in 7. It was off by a mean 122 K (23% of the absolute temperature; +89 K with its sign) in 11 lowest reported temperatures of growth, most of all on the nitrides, against 79 K for guessing their median. In 11 temperatures of decomposition, many only bounds and none on Cu or Ni, it was off by 264 K (51%; +264 K), or 135 K (26%; +84 K) with graphite, against 66 K. Those figures count as 650 °C the 2 that didn't grow below that, and the 7 that didn't decompose (1 with graphite)."], "members": [{"member": "RuAl(100)", "note": "None up to 923 K in RPBE. With shared crowding, 673 K. Any metal from the precursor by itself grows at this compound face's rates, though it would soon cover the face, so such growth may be false. The precursor's carbon has no sink in the model's main runs, so any that stays shuts the face, and limits the growth by assumption. A lack of deposition by the precursor alone, or a window's upper end, is therefore no sign that it's stable. In the other limit, if its carbon can also become graphite with no barrier, which may be too easy, the precursor alone first goes on depositing at 400 °C in rev-vdW-DF2. Only bare C atoms and chains become graphite, so any other fragments can jam the face, and delay that by over 100 K.", "rev-vdW-DF2": 648.0, "r²SCAN+rVV10": 698.0, "optB88-vdW": 648.0}, {"member": "RuAl(110)", "note": "Perhaps lower in rev-vdW-DF2, r²SCAN+rVV10, optB88-vdW and RPBE. The precursor's carbon has no sink in the model's main runs, so any that stays shuts the face, and limits the growth by assumption. A lack of deposition by the precursor alone, or a window's upper end, is therefore no sign that it's stable. In the other limit, if its carbon can also become graphite with no barrier, which may be too easy, the precursor alone first goes on depositing at 150 °C in rev-vdW-DF2. Only bare C atoms and chains become graphite, so any other fragments can jam the face, and delay that by over 100 K.", "rev-vdW-DF2": 323.0, "r²SCAN+rVV10": 323.0, "optB88-vdW": 323.0, "RPBE": 323.0}], "agreement": {"margin": 25.0, "all methods but RPBE": {"on_each_member's_sign": {"agree": 2, "disagree": 0}, "on_each_pair's_order": {"agree": 1, "disagree": 0}}, "all methods": {"on_each_member's_sign": {"agree": 2, "disagree": 0}, "on_each_pair's_order": {"agree": 1, "disagree": 0}}, "r²SCAN+rVV10 against rev-vdW-DF2": {"on_each_member's_sign": {"agree": 2, "disagree": 0}, "on_each_pair's_order": {"agree": 1, "disagree": 0}, "mean_difference": 25.0, "mean_absolute_difference_as_percent_of_the_mean_size": 5.1, "mean_absolute_difference_in_changes_between_members_as_percent_of_their_mean_size": 15.4}, "optB88-vdW against rev-vdW-DF2": {"on_each_member's_sign": {"agree": 2, "disagree": 0}, "on_each_pair's_order": {"agree": 1, "disagree": 0}, "mean_difference": 0.0, "mean_absolute_difference_as_percent_of_the_mean_size": 0.0, "mean_absolute_difference_in_changes_between_members_as_percent_of_their_mean_size": 0.0}}}, {"quantity": "the lowest temperature at which the precursor by itself goes on depositing if its carbon can also become graphite with no barrier, in K", "methods_and_checks": ["Our own mean-field simulations of thermal ALD on one face of the film, every 25 °C from 50 to 650 °C, with rate constants from plane-wave DFT: rev-vdW-DF2's structures and vibrations, and each functional's single points. Doses are 10 Pa of the precursor for 2 s and 100 Pa of each co-reactant for 10 s. optB88-vdW is close kin to rev-vdW-DF2, and RPBE has no dispersion, which can give a molecule a false barrier to landing. The model has only the film's own surface and buries free carbon only where a quantity says so, so it can miss the decomposition that ends a real window. It assumes that by-products never return, so that an uphill cycle can run, that a dose of Si or B limits itself, and that just one layer of a compound film can react in a cycle, and mixes freely. It also assumes that H and a co-reactant's own species don't crowd the precursor's, though in DFT's layers they do. Many windows rest on that, so a note gives rev-vdW-DF2's value with shared crowding where it differs. Each cycle has its own list of steps, whose choice can change a carbon-bearing precursor's growth hundreds of times, and decide whether there is any. A full layer can jam, since a step's products need their whole size in it, which can give a false lack of growth. Growth can be very sensitive to those sizes: making one residue 7% smaller cut one cycle's a hundredfold, and giving fragments that differ only in H their own sizes, in place of one, moved some onsets by over 200 K, in several functionals alike. Growth counts as the film's where it's near its composition, the precursor doesn't go on depositing with its residues, and no one foreign solid stays favoured, with over one atom a nm² of its foreign elements on the face, through all the doses (in unlimited growth, the precursor's) of the last cycle, or of most of the last ones where they swing. One usually is after some dose, so a real film may be impure. Growth doesn't count as self-limited where a longer dose of the precursor, or of a co-reactant with Al or Zn, was found to raise the deposit steeply, to several layers. All four functionals put every checked deposition from a halide, a carbonyl or RuO4 too far uphill, by about half of its enthalpy's mean size, so a lack of growth, or etching, may be false even where they agree. This model missed our pass mark against published processes (70% of each outcome right, and temperatures within 50 K, better than guessing their median and 75% in order). So did an earlier version, whose cases guided its changes. It ran at its own doses, on flat faces, and is fitted to no case, but wasn't built blind to any. Growth counted, self-limited or not, at any temperature that the paper tried, unless one foreign solid stayed favoured. The figures are rev-vdW-DF2's. Its new cases are too few for a pass. Of 6 processes that grew the metal, it grew it in 3, but all of those are just old cases with one more dose. In 6 that grew an oxide or a nitride, it grew no metal, but nothing else either. For 7 precursors, its temperatures of decomposition were a mean 219 K from the published ones (42% of the absolute temperature; +162 K with its sign), or 120 K (23%; +40 K) if their carbon can become graphite, against 85 K for guessing their median. Many of the published ones are only upper bounds, and one is disputed. On the old cases, which are no test of the changes, it grew the metal in 19 of the 24 that did (RPBE in 4, and rev-vdW-DF2 in 2 if every adsorbate crowds every other), and wrongly in 3 of the 11 that didn't. It was off by 78 K (16%; +58 K) in 18 lowest reported temperatures of growth, against 47 K for guessing, and by 267 K (50%; +255 K) in 8 of decomposition, or 126 K (24%; +37 K) with graphite, against 86 K. Temperatures outside 50 to 650 °C count as those ends, and without graphite 9 of the 15 precursors didn't decompose below 650 °C. Most of the processes that grew the metal burn the ligands of Ru, Rh or Ir, and none confirms the model's growth from a chloride, or of a silicide or an aluminide. The model also missed our pass mark on published processes for Co, Cu, Ni, Pt, W and four nitrides, with no silicide or aluminide among them. They were listed beforehand, but the model was then changed after runs on closely related cycles, and a few weren't calculated. In rev-vdW-DF2 it grew the metal in 13 of 15 that did (7 if every adsorbate crowds every other, and 4 in RPBE), though two of those were only a Cu precursor's own decomposition. The count stayed at 13 until more of nitrogen's steps were added, which made it 14, but that came after these results had been seen, so the gain is no test. It grew the metal in just 2 of 12 more that had been set aside as poorer tests. It grew a conducting nitride in 2 of 10 that did, and only from 450 °C. Of 28 that gave an oxide, another nitride or nothing, it wrongly grew the conductor in 11 (4 with that crowding), and nothing in 14. With O₂ or O₃ as the only co-reactant, all 12 processes of Co, Cu, Ni and W really gave oxides, but it gave the metal in 7. It was off by a mean 122 K (23% of the absolute temperature; +89 K with its sign) in 11 lowest reported temperatures of growth, most of all on the nitrides, against 79 K for guessing their median. In 11 temperatures of decomposition, many only bounds and none on Cu or Ni, it was off by 264 K (51%; +264 K), or 135 K (26%; +84 K) with graphite, against 66 K. Those figures count as 650 °C the 2 that didn't grow below that, and the 7 that didn't decompose (1 with graphite)."], "members": [{"member": "RuAl(100)", "note": "With shared crowding, 698 K. Any metal from the precursor by itself grows at this compound face's rates, though it would soon cover the face, so such growth may be false. The precursor's carbon has no sink in the model's main runs, so any that stays shuts the face, and limits the growth by assumption. A lack of deposition by the precursor alone, or a window's upper end, is therefore no sign that it's stable. In the other limit, if its carbon can also become graphite with no barrier, which may be too easy, the precursor alone first goes on depositing at 400 °C in rev-vdW-DF2. Only bare C atoms and chains become graphite, so any other fragments can jam the face, and delay that by over 100 K.", "rev-vdW-DF2": 673.0, "r²SCAN+rVV10": 698.0, "optB88-vdW": 698.0, "RPBE": 823.0}, {"member": "RuAl(110)", "note": "With shared crowding, 448 K. The precursor's carbon has no sink in the model's main runs, so any that stays shuts the face, and limits the growth by assumption. A lack of deposition by the precursor alone, or a window's upper end, is therefore no sign that it's stable. In the other limit, if its carbon can also become graphite with no barrier, which may be too easy, the precursor alone first goes on depositing at 150 °C in rev-vdW-DF2. Only bare C atoms and chains become graphite, so any other fragments can jam the face, and delay that by over 100 K.", "rev-vdW-DF2": 423.0, "r²SCAN+rVV10": 423.0, "optB88-vdW": 423.0, "RPBE": 423.0}], "agreement": {"margin": 25.0, "all methods but RPBE": {"on_each_member's_sign": {"agree": 2, "disagree": 0}, "on_each_pair's_order": {"agree": 1, "disagree": 0}}, "all methods": {"on_each_member's_sign": {"agree": 2, "disagree": 0}, "on_each_pair's_order": {"agree": 1, "disagree": 0}}, "r²SCAN+rVV10 against rev-vdW-DF2": {"on_each_member's_sign": {"agree": 2, "disagree": 0}, "on_each_pair's_order": {"agree": 1, "disagree": 0}, "mean_difference": 12.5, "mean_absolute_difference_as_percent_of_the_mean_size": 2.3, "mean_absolute_difference_in_changes_between_members_as_percent_of_their_mean_size": 10.0}, "optB88-vdW against rev-vdW-DF2": {"on_each_member's_sign": {"agree": 2, "disagree": 0}, "on_each_pair's_order": {"agree": 1, "disagree": 0}, "mean_difference": 12.5, "mean_absolute_difference_as_percent_of_the_mean_size": 2.3, "mean_absolute_difference_in_changes_between_members_as_percent_of_their_mean_size": 10.0}, "RPBE against rev-vdW-DF2": {"on_each_member's_sign": {"agree": 2, "disagree": 0}, "on_each_pair's_order": {"agree": 1, "disagree": 0}, "mean_difference": 75.0, "mean_absolute_difference_as_percent_of_the_mean_size": 13.7, "mean_absolute_difference_in_changes_between_members_as_percent_of_their_mean_size": 60.0}}}, {"quantity": "the width of the film's window of self-limited growth up to 400 °C, in K (25 for each temperature in it)", "methods_and_checks": ["Our own mean-field simulations of thermal ALD on one face of the film, every 25 °C from 50 to 650 °C, with rate constants from plane-wave DFT: rev-vdW-DF2's structures and vibrations, and each functional's single points. Doses are 10 Pa of the precursor for 2 s and 100 Pa of each co-reactant for 10 s. optB88-vdW is close kin to rev-vdW-DF2, and RPBE has no dispersion, which can give a molecule a false barrier to landing. The model has only the film's own surface and buries free carbon only where a quantity says so, so it can miss the decomposition that ends a real window. It assumes that by-products never return, so that an uphill cycle can run, that a dose of Si or B limits itself, and that just one layer of a compound film can react in a cycle, and mixes freely. It also assumes that H and a co-reactant's own species don't crowd the precursor's, though in DFT's layers they do. Many windows rest on that, so a note gives rev-vdW-DF2's value with shared crowding where it differs. Each cycle has its own list of steps, whose choice can change a carbon-bearing precursor's growth hundreds of times, and decide whether there is any. A full layer can jam, since a step's products need their whole size in it, which can give a false lack of growth. Growth can be very sensitive to those sizes: making one residue 7% smaller cut one cycle's a hundredfold, and giving fragments that differ only in H their own sizes, in place of one, moved some onsets by over 200 K, in several functionals alike. Growth counts as the film's where it's near its composition, the precursor doesn't go on depositing with its residues, and no one foreign solid stays favoured, with over one atom a nm² of its foreign elements on the face, through all the doses (in unlimited growth, the precursor's) of the last cycle, or of most of the last ones where they swing. One usually is after some dose, so a real film may be impure. Growth doesn't count as self-limited where a longer dose of the precursor, or of a co-reactant with Al or Zn, was found to raise the deposit steeply, to several layers. All four functionals put every checked deposition from a halide, a carbonyl or RuO4 too far uphill, by about half of its enthalpy's mean size, so a lack of growth, or etching, may be false even where they agree. This model missed our pass mark against published processes (70% of each outcome right, and temperatures within 50 K, better than guessing their median and 75% in order). So did an earlier version, whose cases guided its changes. It ran at its own doses, on flat faces, and is fitted to no case, but wasn't built blind to any. Growth counted, self-limited or not, at any temperature that the paper tried, unless one foreign solid stayed favoured. The figures are rev-vdW-DF2's. Its new cases are too few for a pass. Of 6 processes that grew the metal, it grew it in 3, but all of those are just old cases with one more dose. In 6 that grew an oxide or a nitride, it grew no metal, but nothing else either. For 7 precursors, its temperatures of decomposition were a mean 219 K from the published ones (42% of the absolute temperature; +162 K with its sign), or 120 K (23%; +40 K) if their carbon can become graphite, against 85 K for guessing their median. Many of the published ones are only upper bounds, and one is disputed. On the old cases, which are no test of the changes, it grew the metal in 19 of the 24 that did (RPBE in 4, and rev-vdW-DF2 in 2 if every adsorbate crowds every other), and wrongly in 3 of the 11 that didn't. It was off by 78 K (16%; +58 K) in 18 lowest reported temperatures of growth, against 47 K for guessing, and by 267 K (50%; +255 K) in 8 of decomposition, or 126 K (24%; +37 K) with graphite, against 86 K. Temperatures outside 50 to 650 °C count as those ends, and without graphite 9 of the 15 precursors didn't decompose below 650 °C. Most of the processes that grew the metal burn the ligands of Ru, Rh or Ir, and none confirms the model's growth from a chloride, or of a silicide or an aluminide. The model also missed our pass mark on published processes for Co, Cu, Ni, Pt, W and four nitrides, with no silicide or aluminide among them. They were listed beforehand, but the model was then changed after runs on closely related cycles, and a few weren't calculated. In rev-vdW-DF2 it grew the metal in 13 of 15 that did (7 if every adsorbate crowds every other, and 4 in RPBE), though two of those were only a Cu precursor's own decomposition. The count stayed at 13 until more of nitrogen's steps were added, which made it 14, but that came after these results had been seen, so the gain is no test. It grew the metal in just 2 of 12 more that had been set aside as poorer tests. It grew a conducting nitride in 2 of 10 that did, and only from 450 °C. Of 28 that gave an oxide, another nitride or nothing, it wrongly grew the conductor in 11 (4 with that crowding), and nothing in 14. With O₂ or O₃ as the only co-reactant, all 12 processes of Co, Cu, Ni and W really gave oxides, but it gave the metal in 7. It was off by a mean 122 K (23% of the absolute temperature; +89 K with its sign) in 11 lowest reported temperatures of growth, most of all on the nitrides, against 79 K for guessing their median. In 11 temperatures of decomposition, many only bounds and none on Cu or Ni, it was off by 264 K (51%; +264 K), or 135 K (26%; +84 K) with graphite, against 66 K. Those figures count as 650 °C the 2 that didn't grow below that, and the 7 that didn't decompose (1 with graphite)."], "members": [{"member": "RuAl(100)", "note": "Any metal from the precursor by itself grows at this compound face's rates, though it would soon cover the face, so such growth may be false. The precursor's carbon has no sink in the model's main runs, so any that stays shuts the face, and limits the growth by assumption. A lack of deposition by the precursor alone, or a window's upper end, is therefore no sign that it's stable. In the other limit, if its carbon can also become graphite with no barrier, which may be too easy, the precursor alone first goes on depositing at 400 °C in rev-vdW-DF2. Only bare C atoms and chains become graphite, so any other fragments can jam the face, and delay that by over 100 K.", "rev-vdW-DF2": 0.0, "r²SCAN+rVV10": 0.0, "optB88-vdW": 0.0, "RPBE": 0.0}, {"member": "RuAl(110)", "note": "The precursor's carbon has no sink in the model's main runs, so any that stays shuts the face, and limits the growth by assumption. A lack of deposition by the precursor alone, or a window's upper end, is therefore no sign that it's stable. In the other limit, if its carbon can also become graphite with no barrier, which may be too easy, the precursor alone first goes on depositing at 150 °C in rev-vdW-DF2. Only bare C atoms and chains become graphite, so any other fragments can jam the face, and delay that by over 100 K.", "rev-vdW-DF2": 0.0, "r²SCAN+rVV10": 0.0, "optB88-vdW": 0.0, "RPBE": 0.0}], "agreement": {"margin": 25.0, "all methods but RPBE": {"on_each_member's_sign": {"agree": 0, "disagree": 0, "too_close_to_tell": 2}, "on_each_pair's_order": {"agree": 0, "disagree": 0, "too_close_to_tell": 1}}, "all methods": {"on_each_member's_sign": {"agree": 0, "disagree": 0, "too_close_to_tell": 2}, "on_each_pair's_order": {"agree": 0, "disagree": 0, "too_close_to_tell": 1}}, "r²SCAN+rVV10 against rev-vdW-DF2": {"on_each_member's_sign": {"agree": 0, "disagree": 0, "too_close_to_tell": 2}, "on_each_pair's_order": {"agree": 0, "disagree": 0, "too_close_to_tell": 1}, "mean_difference": 0.0, "mean_absolute_difference_as_percent_of_the_mean_size": null, "mean_absolute_difference_in_changes_between_members_as_percent_of_their_mean_size": null}, "optB88-vdW against rev-vdW-DF2": {"on_each_member's_sign": {"agree": 0, "disagree": 0, "too_close_to_tell": 2}, "on_each_pair's_order": {"agree": 0, "disagree": 0, "too_close_to_tell": 1}, "mean_difference": 0.0, "mean_absolute_difference_as_percent_of_the_mean_size": null, "mean_absolute_difference_in_changes_between_members_as_percent_of_their_mean_size": null}, "RPBE against rev-vdW-DF2": {"on_each_member's_sign": {"agree": 0, "disagree": 0, "too_close_to_tell": 2}, "on_each_pair's_order": {"agree": 0, "disagree": 0, "too_close_to_tell": 1}, "mean_difference": 0.0, "mean_absolute_difference_as_percent_of_the_mean_size": null, "mean_absolute_difference_in_changes_between_members_as_percent_of_their_mean_size": null}}}]}